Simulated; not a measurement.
{"material": "amorphous Ge₃₀As₁₂Te₃₃.₆Se₂₄.₄", "family": "chalcogenide glasses", "design": {"Ge": 30, "As": 12, "Sb": 0, "Si": 0, "Ga": 0, "chalcogens": {"Te": 58, "Se": 42}}, "nominal_atomic_percent": {"Ge": 30, "As": 12, "Te": 33.64, "Se": 24.36}, "method": "One small cell of this glass, which a learned potential quenched from the melt. r²SCAN-D3 in the DFT code relaxed the atoms without spin, in a cell whose volume the potential had set, and HSE06 was run on the result. A gap lies between a cell's highest filled and lowest empty levels at Γ. The gap without tail states leaves about four orbitals per hundred atoms out of each band. The formation energy is from the elements' crystals, with no correction. The quench is many orders of magnitude faster than any real melt's, and the glass has no hydrogen or pores, so a deposited film may be denser or lighter. This composition may crystallise or unmix when it is really melted. In tests r²SCAN-D3 lowered the potential's resting cells by 20 to 75 meV/atom, so the potential's structures are approximate.", "check_against_measurements": "None of these values has been checked against measurements.", "atoms_in_the_cell": {"As": 10, "Ge": 25, "Se": 20, "Te": 28}, "shows_crystalline_order": false, "formation_energy_ev_per_atom": -0.016, "r2scan_gap_ev": 0.782, "r2scan_gap_without_tail_states_ev": 1.197, "hse06_gap_ev": 1.108, "hse06_gap_without_tail_states_ev": 1.577, "relaxation": {"converged": true, "steps": 29, "energy_change_ev": -4.343, "largest_force_left_ev_per_angstrom": 0.048}, "structure_from_the_learned_potential": {"cubic_cell_side_angstrom": 13.845, "positions_angstrom": {"As": [[5.236, 1.647, 9.097], [11.809, 1.879, 12.251], [6.094, 13.357, 10.062], [7.336, 12.285, 4.501], [5.419, 2.186, 3.224], [7.032, 4.082, 2.935], [8.608, 0.302, 10.171], [2.373, 12.783, 9.756], [5.372, 5.846, 3.479], [5.543, 10.095, 1.747]], "Ge": [[4.99, 8.72, 7.419], [6.921, 13.356, 13.723], [2.146, 7.258, 9.401], [3.249, 3.991, 1.466], [12.845, 9.125, 9.87], [2.821, 9.269, 12.753], [7.604, 1.986, 6.053], [12.631, 0.331, 3.473], [11.102, 2.851, 5.508], [10.639, 7.129, 1.334], [7.42, 6.799, 7.93], [0.993, 6.765, 6.025], [6.259, 10.002, 13.205], [13.602, 6.242, 2.77], [0.673, 12.433, 11.601], [0.696, 1.669, 6.431], [0.618, 5.704, 12.738], [9.349, 1.838, 12.037], [12.005, 8.948, 0.124], [1.51, 10.428, 7.129], [8.383, 4.016, 9.186], [13.188, 12.822, 1.136], [12.069, 5.503, 11.916], [12.191, 13.354, 11.513], [0.076, 3.661, 3.227]], "Se": [[7.881, 4.204, 5.189], [0.524, 10.003, 12.036], [12.257, 0.693, 6.093], [11.668, 2.619, 2.988], [4.506, 10.601, 11.713], [13.686, 6.808, 9.457], [8.258, 3.897, 11.552], [8.988, 1.873, 8.161], [8.075, 11.487, 12.835], [0.698, 12.517, 8.03], [6.439, 8.347, 9.411], [6.252, 4.763, 8.421], [5.482, 0.551, 12.13], [0.211, 7.408, 0.6], [1.367, 13.274, 13.722], [2.678, 9.577, 9.084], [1.657, 7.252, 3.814], [4.679, 2.188, 0.936], [11.354, 12.29, 13.506], [11.491, 7.001, 3.577]], "Te": [[3.215, 6.055, 7.369], [5.152, 1.197, 6.513], [9.857, 6.007, 8.354], [8.624, 1.311, 0.629], [0.956, 3.449, 0.328], [3.126, 6.683, 11.77], [3.536, 3.968, 4.139], [7.965, 11.697, 7.006], [7.337, 7.679, 12.68], [5.143, 11.466, 7.255], [10.578, 12.479, 9.67], [2.937, 9.79, 1.479], [13.387, 10.454, 2.456], [13.332, 8.933, 6.483], [1.356, 1.136, 3.79], [8.809, 0.581, 4.234], [10.887, 4.735, 0.29], [6.913, 7.852, 5.614], [12.132, 3.435, 10.21], [2.633, 1.538, 9.663], [8.03, 7.414, 1.501], [3.2, 10.885, 5.198], [11.315, 11.229, 4.156], [5.272, 12.698, 1.8], [8.882, 10.711, 2.992], [10.938, 7.97, 11.525], [4.433, 6.227, 1.039], [13.495, 4.296, 6.003]]}}, "structure_relaxed_by_dft": {"cubic_cell_side_angstrom": 13.845, "positions_angstrom": {"As": [[5.362, 1.65, 9.407], [11.692, 1.755, 12.046], [6.186, 13.25, 10.338], [7.992, 11.852, 4.667], [5.107, 2.594, 3.504], [7.135, 3.942, 2.892], [8.707, 13.754, 9.903], [2.454, 12.877, 9.745], [5.933, 6.082, 2.546], [5.411, 9.929, 1.719]], "Ge": [[5.08, 9.652, 7.43], [6.75, 13.354, 0.068], [1.958, 7.226, 9.124], [3.29, 4.038, 1.239], [13.161, 9.334, 9.321], [2.625, 9.34, 12.703], [7.074, 2.079, 6.059], [13.204, 0.197, 3.083], [10.868, 2.416, 5.341], [10.418, 6.869, 1.216], [7.471, 7.189, 8.169], [0.561, 6.716, 6.12], [6.057, 9.908, 13.155], [13.301, 5.854, 2.661], [0.826, 12.499, 11.607], [0.272, 1.504, 6.869], [0.394, 5.835, 12.683], [9.221, 1.479, 11.799], [11.596, 8.72, 13.779], [1.498, 10.627, 6.957], [8.204, 4.195, 9.126], [13.739, 12.706, 1.112], [11.909, 5.347, 11.851], [12.233, 13.226, 11.537], [0.268, 3.38, 3.518]], "Se": [[7.14, 4.35, 5.284], [0.422, 10.155, 12.219], [11.865, 0.548, 6.572], [11.86, 2.119, 2.881], [4.326, 10.565, 11.638], [13.493, 6.845, 9.258], [8.244, 3.643, 11.423], [8.547, 2.13, 7.965], [7.83, 11.451, 12.996], [0.691, 12.65, 8.081], [7.356, 8.932, 9.776], [6.123, 5.296, 8.845], [5.287, 0.487, 12.36], [13.768, 7.457, 0.555], [1.73, 13.387, 13.632], [1.996, 9.657, 9.136], [1.317, 7.0, 3.795], [4.054, 1.795, 1.504], [11.682, 12.636, 13.803], [11.227, 6.847, 3.449]], "Te": [[3.163, 6.268, 7.129], [4.718, 1.382, 6.902], [9.783, 5.975, 8.075], [8.628, 1.218, 0.51], [1.115, 3.573, 13.771], [2.785, 6.785, 11.66], [3.342, 4.582, 3.85], [9.303, 11.385, 6.89], [7.413, 7.872, 12.263], [6.678, 11.991, 7.446], [10.394, 11.706, 10.466], [2.948, 9.142, 1.43], [0.072, 10.571, 2.688], [13.08, 9.556, 6.44], [1.43, 0.615, 4.511], [8.415, 0.635, 4.317], [10.938, 4.466, 0.263], [6.797, 8.231, 5.899], [12.087, 3.423, 10.069], [2.766, 1.592, 10.032], [7.941, 7.63, 1.619], [3.518, 10.692, 5.412], [11.877, 11.919, 4.115], [5.448, 12.51, 2.186], [9.632, 11.484, 2.531], [10.894, 7.665, 11.385], [5.135, 5.477, 0.129], [13.178, 4.068, 5.978]]}}, "run_times": ["a learned potential's quench at 0.5 K/ps in LAMMPS, 4 melts to a run, 4 runs (399 to 401 atoms): 5,335 to 5,434 s each on 4 vCPUs (AMD EPYC).", "a learned potential's quench of 6 small cells in LAMMPS (81 atoms): 188 s on 4 vCPUs (AMD EPYC).", "r²SCAN-D3 relaxation, 6 runs (80 to 83 atoms): 173 to 700 s each on 16 vCPUs (Intel Xeon).", "r²SCAN-D3 single point, 6 runs (80 to 83 atoms): 11 to 54 s each on 16 vCPUs (AMD EPYC, Intel Xeon).", "HSE06 single point, 6 runs (80 to 83 atoms): 45 to 98 s each on 16 vCPUs (Intel Xeon)."]}